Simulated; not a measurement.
{"material": "Fm-3m Rh(100) on Fm-3m MgS(100)", "family": "metals on semiconductors and insulators", "design": {"substrate": "MgS", "film": "Rh", "fit": 1}, "method": "One abrupt interface between two stoichiometric slabs in vacuum, at 0 K, with the film strained to the substrate. Indices are on the axes of each space group's standard setting. Each crystal was relaxed beforehand in r²SCAN+rVV10 in VASP. The learned potential PET-MAD ranked its faces and endings, and with D3 chose the arrangement, and but for magnetic metals and some other magnets set the film's thinning and inner displacements and each slab's far face, which DFT holds as they are. r²SCAN+rVV10 in our DFT code (PAW, 480 eV, dipole correction) relaxed up to 6 Å on each side of the interface, and the same atoms of each slab alone, for up to three pairs of endings. The values are those of the pair with the highest work of separation less the cost of its two cuts, which is the potential's less what the bare slabs gain in DFT. Band edges are those of the unstrained bulk crystals in HSE06, plus any spin–orbit shift from r²SCAN in VASP, lined up by the atoms' potentials in each slab's middle, and followed to the interface along any field there.", "check_against_measurements": {"summary": "The barriers were compared with published measurements on 249 pairs, whatever face was measured and with a pair's two barriers related by its measured gap, and were 0.45 eV off for electrons and 0.53 for holes (root mean square), with the largest misses on wide gaps. Their differences between two substrates under one metal beat predicting none, though for electrons only narrowly without the gaps of over 5 eV, but those between two metals on one substrate didn't: they were 0.44 eV off against 0.38, though 70% of those measured at 0.2 eV or more had the right sign. The works were compared with those of 62 pairs, mostly from liquid drops on ceramics or glass and then raised by 28% (the median by which the solid metals' calculated surface energies exceed their liquids' measured surface tensions), and were 0.76 J/m² too high on average, most of all on nitrides, SiC and diamond, and their differences were worse than predicting none (1.04 against 0.54 J/m²). The dipole is unchecked. Where two metals' barriers were calculated to differ by 0.65 eV or more, the measured difference was typically a third of that, so a ranking of metals is the calculation's, and may not hold in real contacts. The 25 electron barriers that were calculated at 0.6 eV or less, with 1.5 eV or more for holes, were 0.5 eV too low on average. About a fifth of the library was added after this comparison: most of its magnets, ordered alloys and semimetals, every crystal of over 24 atoms, and those with Pr, Nd or a noble gas. Eleven electron barriers with those metals, seven of them Cr's, were then 0.77 eV off, or 0.43 without Cr on BN, which was 2.2 eV too low. Three more were stopped unfinished.", "properties": {"electron barrier": {"bar": "missed, with an error in a change of substrate of 0.63 eV, against a bar of 0.40 and 1.31 for predicting no change", "least_change_taken_as_resolved": "0.65 eV"}, "hole barrier": {"bar": "missed, with an error in a change of substrate of 0.80 eV, against a bar of 0.40 and 1.71 for predicting no change", "least_change_taken_as_resolved": "0.8 eV"}}, "failed": {"a barrier's change between two metals on one substrate": "an error of 0.44 eV, against a bar of 0.40 and 0.38 for predicting no change", "work of separation": "an error in a change of 1.04 J/m², against a bar of 0.45 and 0.54 for predicting no change"}}, "known_limit": "Against measurements of liquid metals on crystals with a gap, this method's works of separation did worse than predicting no change. They are those of ideal, clean faces, and can be many times the measured ones, above all on diamond, SiC and nitrides. Our DFT code often warns that a k-mesh, which is shifted off Γ, lacks the crystal's symmetry. For 107 bulk crystals with that warning, the HSE06 gaps were within 0.1 eV of VASP's. Its effect on the slabs is untested.", "warnings": ["Nothing tests how far the two crystals would react in time, or whether this interface could be grown. Other faces, endings or oxygen contents can give very different values."], "substrate": {"formula": "MgS", "space_group": "Fm-3m", "lattice_lengths_A": [5.18, 5.18, 5.18], "face": "(100)", "cells_in_the_ending": 1, "outer_planes_before_relaxing": "MgS, MgS at 2.6 Å", "on_the_relaxed_bare_face": "each element's outermost atom lies at a depth of 0.0 Å for S and 0.2 Å for Mg", "hse06_gap_eV": 3.83, "r2scan_rvv10_gap_without_spin_orbit_coupling_eV": 3.46, "spin_orbit_coupling_included": false, "bare_ionisation_energy_eV": 6.0, "bare_electron_affinity_eV": 2.17}, "film": {"formula": "Rh", "space_group": "Fm-3m", "lattice_lengths_A": [3.795, 3.795, 3.795], "face": "(100)", "cells_in_the_ending": 1, "outer_planes_before_relaxing": "Rh, Rh at 1.9 Å", "note": "The lattice lengths are the unstrained crystal's, and the bare levels the strained film's.", "bare_work_function_eV": 5.2}, "fit": "2 cells of Rh(100) on 1 of MgS(100), with [010] along [011], in 13.4 Å² and 28 atoms; the film is strained by −3.5% and −3.5% in the plane and +3.0% along its normal", "values": {"electron_barrier_eV": 0.95, "hole_barrier_eV": 2.88, "work_of_separation_J_per_m2": 1.64, "shortest_distance_across_A": 2.56, "interface_dipole_eV": 2.08}, "standard_errors": {}, "definitions": {"electron_barrier_eV": "The substrate's conduction edge less the Fermi level.", "hole_barrier_eV": "The Fermi level less the substrate's valence edge.", "work_of_separation_J_per_m2": "The energy to part the interface into two relaxed slabs, with the film still strained.", "shortest_distance_across_A": "The shortest distance between an atom of the substrate and one of the film.", "interface_dipole_eV": "How far joining raises the film's levels against the substrate's, from where a common vacuum level puts them."}, "search": ["the learned potential PET-MAD, with D3's dispersion, relaxed 32 placings, and has a work of separation of 1.94 J/m² for this one", "MgS ends, before relaxing and in one cell of its face, in MgS, MgS at 2.6 Å"], "other_endings": [], "bonding": "shortest distance across 2.56 Å (Rh–S, the film's atom first); contacts within 1.17 times their covalent radii and 0.7 Å of both atoms' shortest: Rh–S 14.9 per nm² at 2.56–2.57 Å, Rh–Mg 14.9 per nm² at 2.68 Å", "structure": {"cell_A": [[3.663, 0.0, 0.0], [0.0, 3.663, 0.0], [0.0, 0.0, 43.2]], "symbols": "Mg S Mg S Mg S Mg S Mg S Mg S Mg S Rh Rh Rh Rh Rh Rh Rh Rh Rh Rh Rh Rh Rh Rh", "substrate_atoms": 14, "positions_from_the_learned_potential_A": [[3.66, 3.66, 7.05], [1.83, 1.83, 6.87], [1.83, 1.83, 9.48], [3.66, 3.66, 9.56], [0.0, 0.0, 12.12], [1.83, 1.83, 12.12], [1.83, 1.83, 14.71], [3.66, 0.0, 14.71], [0.0, 0.0, 17.3], [1.83, 1.83, 17.3], [1.83, 1.83, 19.86], [0.0, 3.66, 19.91], [0.01, 0.0, 22.39], [1.84, 1.83, 22.59], [0.92, 2.74, 36.33], [0.92, 0.91, 34.43], [0.92, 2.74, 32.49], [0.92, 0.91, 30.54], [0.92, 2.75, 28.59], [0.91, 0.9, 26.66], [0.92, 2.74, 24.73], [2.75, 0.91, 36.33], [2.75, 2.74, 34.43], [2.75, 0.91, 32.49], [2.75, 2.74, 30.54], [2.75, 0.91, 28.6], [2.76, 2.75, 26.65], [2.75, 0.91, 24.73]], "relaxed_positions_A": [[3.66, 3.66, 7.05], [1.83, 1.83, 6.87], [1.83, 1.83, 9.48], [3.66, 3.66, 9.56], [0.0, 0.0, 12.12], [1.83, 1.83, 12.12], [1.83, 1.83, 14.71], [3.66, 0.0, 14.71], [0.0, 0.0, 17.3], [1.83, 1.83, 17.3], [1.83, 1.83, 19.91], [-0.0, 3.66, 19.88], [-0.0, -0.0, 22.41], [1.83, 1.83, 22.56], [0.92, 2.74, 36.41], [0.92, 0.91, 34.51], [0.92, 2.74, 32.57], [0.92, 0.91, 30.62], [0.92, 2.75, 28.65], [0.91, 0.9, 26.71], [0.91, 2.75, 24.77], [2.75, 0.91, 36.41], [2.75, 2.74, 34.51], [2.75, 0.91, 32.57], [2.75, 2.74, 30.62], [2.75, 0.91, 28.65], [2.76, 2.75, 26.71], [2.76, 0.9, 24.77]], "largest_force_eV_per_A": 0.058}, "run_times": ["structure search with the learned potential PET-MAD and D3 (28 atoms): 81 s on 16 vCPUs (Intel Xeon).", "r²SCAN+rVV10 potentials and edges of a bulk crystal in our DFT code (2 atoms): 3 s on 16 vCPUs (AMD EPYC).", "HSE06 band edges of a bulk crystal in our DFT code (2 atoms): 4 s on 16 vCPUs (AMD EPYC).", "r²SCAN+rVV10 relaxation of a slab in our DFT code, 3 runs (14 to 28 atoms): 14 to 52 s each on 16 vCPUs (AMD EPYC, Intel Xeon).", "r²SCAN+rVV10 single point of a slab in our DFT code, 3 runs (14 to 28 atoms): 8 to 73 s each on 16 vCPUs (AMD EPYC, Intel Xeon)."]}